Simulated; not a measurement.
{"material": "P4₂/mbc PdSe(001) on P4/nmm CaHBr(001)", "family": "junctions of semiconductors and insulators", "design": {"substrate": "CaHBr", "film": "PdSe", "fit": 1}, "method": "One abrupt interface between two stoichiometric slabs in vacuum, at 0 K, with the film strained to the substrate. Indices are on the axes of each space group's standard setting. Each crystal was relaxed beforehand in r²SCAN+rVV10 in VASP. The learned potential PET-MAD ranked its faces and endings, and with D3 chose the arrangement, and but for magnetic metals and some other magnets set the film's thinning and inner displacements and each slab's far face, which DFT holds as they are. r²SCAN+rVV10 in our DFT code (PAW, 480 eV, dipole correction) relaxed up to 6 Å on each side of the interface, and the same atoms of each slab alone, for up to three pairs of endings. The values are those of the pair with the highest work of separation less the cost of its two cuts, which is the potential's less what the bare slabs gain in DFT. Band edges are those of the unstrained bulk crystals in HSE06, plus any spin–orbit shift from r²SCAN in VASP, lined up by the atoms' potentials in each slab's middle, and followed to the interface along any field there.", "check_against_measurements": {"summary": "The valence offsets were compared with published measurements on 103 pairs, whatever face was measured, and the conduction offsets on 40, many of them derived from measured gaps. They were 0.91 and 0.93 eV off (root mean square). Half of the valence offsets were within 0.38 eV, but 19 missed by over 1 eV, and the worst by 3.9 eV. Sorted afterwards, those with a face that is said to be made neutral by a partly filled plane, or with a warning of a field, did no better than predicting no change, and those with a gap of over 6 eV were about 1.2 eV off. The work and the dipole are unchecked. About a fifth of the library was added after this comparison: most of its magnets, ordered alloys and semimetals, every crystal of over 24 atoms, and those with Pr, Nd or a noble gas.", "properties": {"valence offset": {"bar": "missed, with a mean error in a change of 0.92 eV, against a bar of 0.35 and 1.76 for predicting no change", "least_change_taken_as_resolved": "0.95 eV"}, "conduction offset": {"bar": "missed, with a mean error in a change of 0.70 eV, against a bar of 0.35 and 1.42 for predicting no change", "least_change_taken_as_resolved": "0.95 eV"}}}, "warnings": ["Only those faces of PdSe that have small cells were tried, so it may have one of lower energy.", "Nothing tests how far the two crystals would react in time, or whether this interface could be grown. Other faces, endings or oxygen contents can give very different values."], "caution": "Some of these results are doubtful; see the notes after them.", "substrate": {"formula": "CaHBr", "space_group": "P4/nmm", "lattice_lengths_A": [3.84, 3.84, 7.88], "face": "(001)", "cells_in_the_ending": 1, "outer_planes_before_relaxing": "Br, Ca at 1.3 Å, H₂ at 2.6 Å", "on_the_relaxed_bare_face": "each element's outermost atom lies at a depth of 0.0 Å for Br, 1.4 Å for Ca and 2.6 Å for H", "hse06_gap_eV": 5.15, "r2scan_rvv10_gap_without_spin_orbit_coupling_eV": 4.43, "spin_orbit_coupling_included": true, "bare_ionisation_energy_eV": 7.41, "bare_electron_affinity_eV": 2.26}, "film": {"formula": "PdSe", "space_group": "P4_2/mbc", "lattice_lengths_A": [11.649, 11.649, 7.026], "face": "(001)", "cells_in_the_ending": 1, "outer_planes_before_relaxing": "Pd₄, Pd₄Se₈ at 1.7 Å, Se₄ at 1.9 Å (the cut goes through a plane of Pd₈, and leaves it partly filled, with Pd₄)", "on_the_relaxed_bare_face": "each element's outermost atom lies at a depth of 0.0 Å for Pd and 1.0 Å for Se", "note": "The lattice lengths are the unstrained crystal's, and the bare levels the strained film's.", "hse06_gap_eV": 0.91, "r2scan_rvv10_gap_without_spin_orbit_coupling_eV": 0.36, "spin_orbit_coupling_included": true, "bare_ionisation_energy_eV": 5.71, "bare_electron_affinity_eV": 4.8}, "fit": "1 cell of PdSe(001) on 9 of CaHBr(001), with [010] along [100], in 132.7 Å² and 330 atoms; the film is strained by −1.1% and −1.1% in the plane and +1.6% along its normal", "values": {"valence_offset_eV": 2.3, "conduction_offset_eV": -1.94, "work_of_separation_J_per_m2": 0.36, "shortest_distance_across_A": 2.68, "interface_dipole_eV": 0.6, "alignment": "straddling (type I), with the lower conduction edge in PdSe and the higher valence edge in PdSe"}, "standard_errors": {}, "definitions": {"valence_offset_eV": "The film's valence edge less the substrate's.", "conduction_offset_eV": "The film's conduction edge less the substrate's.", "work_of_separation_J_per_m2": "The energy to part the interface into two relaxed slabs, with the film still strained.", "shortest_distance_across_A": "The shortest distance between an atom of the substrate and one of the film.", "interface_dipole_eV": "How far joining raises the film's levels against the substrate's, from where a common vacuum level puts them."}, "search": ["the learned potential PET-MAD, with D3's dispersion, relaxed 32 placings, and has a work of separation of 0.35 J/m² for this one", "CaHBr ends, before relaxing and in one cell of its face, in Br, Ca at 1.3 Å, H₂ at 2.6 Å", "PdSe ends, before relaxing and in one cell of its face, in Pd₄, Pd₄Se₈ at 1.7 Å, Se₄ at 1.9 Å (the cut goes through a plane of Pd₈, and leaves it partly filled, with Pd₄)"], "other_endings": [], "bonding": "shortest distance across 2.68 Å (Pd–Br, the film's atom first); contacts within 1.17 times their covalent radii and 0.7 Å of both atoms' shortest: Pd–Br 3.0 per nm² at 2.68–2.77 Å", "structure": {"cell_A": [[11.521, 0.0, 0.0], [0.0, 11.521, 0.0], [0.0, 0.0, 60.48]], "symbols": "Br Ca H H Ca Br Br Ca H H Ca Br Br Ca H H Ca Br Br Ca H H Ca Br Br Ca H H Ca Br Br Ca H H Ca Br Br Ca H H Ca Br Br Ca H H Ca Br Br Ca H H Ca Br Br Ca H H Ca Br Br Ca H H Ca Br Br Ca H H Ca Br Br Ca H H Ca Br Br Ca H H Ca Br Br Ca H H Ca Br Br Ca H H Ca Br Br Ca H H Ca Br Br Ca H H Ca Br Br Ca H H Ca Br Br Ca H H Ca Br Br Ca H H Ca Br Br Ca H H Ca Br Br Ca H H Ca Br Br Ca H H Ca Br Br Ca H H Ca Br Br Ca H H Ca Br Br Ca H H Ca Br Pd Pd Pd Pd Se Se Se Se Pd Pd Pd Pd Se Se Se Se Se Se Se Se Pd Pd Pd Pd Pd Pd Pd Pd Se Se Se Se Pd Pd Pd Pd Se Se Se Se Se Se Se Se Pd Pd Pd Pd Pd Pd Pd Pd Se Se Se Se Pd Pd Pd Pd Se Se Se Se Se Se Se Se Pd Pd Pd Pd Pd Pd Pd Pd Se Se Se Se Pd Pd Pd Pd Se Se Se Se Se Se Se Se Pd Pd Pd Pd Pd Pd Pd Pd Se Se Se Se Pd Pd Pd Pd Se Se Se Se Se Se Se Se Pd Pd Pd Pd Pd Pd Pd Pd Se Se Se Se Pd Pd Pd Pd Se Se Se Se Se Se Se Se Pd Pd Pd Pd Pd Pd Pd Pd Se Se Se Se Pd Pd Pd Pd Se Se Se Se Se Se Se Se Pd Pd Pd Pd", "substrate_atoms": 162, "positions_from_the_learned_potential_A": [[1.92, 0.0, 6.61], [11.52, 1.92, 7.96], [11.52, 0.0, 9.25], [1.91, 1.92, 9.25], [1.91, 0.0, 10.55], [0.0, 1.92, 11.85], [1.92, 0.0, 14.52], [0.0, 1.92, 15.83], [0.0, 0.0, 17.12], [1.92, 1.92, 17.12], [1.92, 0.0, 18.41], [0.0, 1.92, 19.73], [1.92, 0.0, 22.4], [11.52, 1.93, 23.71], [11.52, 11.52, 24.98], [1.91, 1.94, 25.0], [1.89, 0.02, 26.27], [11.49, 1.91, 27.6], [1.92, 3.84, 6.61], [11.52, 5.76, 7.96], [11.52, 3.84, 9.25], [1.91, 5.76, 9.25], [1.91, 3.84, 10.55], [0.0, 5.76, 11.85], [1.92, 3.84, 14.52], [0.0, 5.76, 15.83], [0.0, 3.84, 17.12], [1.92, 5.76, 17.12], [1.92, 3.84, 18.41], [0.0, 5.76, 19.73], [1.92, 3.84, 22.4], [11.52, 5.76, 23.71], [0.0, 3.85, 25.0], [1.92, 5.76, 25.02], [1.9, 3.83, 26.33], [11.51, 5.78, 27.62], [1.92, 7.69, 6.61], [11.52, 9.6, 7.96], [11.52, 7.68, 9.25], [1.91, 9.6, 9.25], [1.91, 7.68, 10.55], [0.0, 9.6, 11.85], [1.92, 7.68, 14.52], [0.0, 9.6, 15.83], [0.0, 7.68, 17.12], [1.92, 9.6, 17.12], [1.92, 7.68, 18.41], [0.0, 9.6, 19.73], [1.92, 7.68, 22.4], [0.0, 9.6, 23.69], [11.52, 7.68, 24.98], [1.92, 9.61, 24.99], [1.89, 7.69, 26.27], [0.01, 9.6, 27.6], [5.76, 0.0, 6.61], [3.84, 1.92, 7.96], [3.84, 0.0, 9.25], [5.75, 1.92, 9.25], [5.75, 0.0, 10.55], [3.84, 1.92, 11.85], [5.76, 0.0, 14.52], [3.84, 1.92, 15.83], [3.84, 0.0, 17.12], [5.76, 1.92, 17.12], [5.76, 0.0, 18.41], [3.84, 1.92, 19.73], [5.76, 0.0, 22.4], [3.83, 1.93, 23.71], [3.83, 11.51, 25.0], [5.76, 1.92, 24.99], [5.77, 11.52, 26.25], [3.85, 1.92, 27.61], [5.76, 3.84, 6.61], [3.84, 5.76, 7.96], [3.84, 3.84, 9.25], [5.75, 5.76, 9.25], [5.75, 3.84, 10.55], [3.84, 5.76, 11.85], [5.76, 3.84, 14.52], [3.84, 5.76, 15.83], [3.84, 3.84, 17.12], [5.76, 5.76, 17.12], [5.76, 3.84, 18.41], [3.84, 5.76, 19.73], [5.76, 3.84, 22.4], [3.83, 5.76, 23.7], [3.83, 3.86, 25.02], [5.75, 5.76, 25.0], [5.75, 3.83, 26.28], [3.85, 5.81, 27.65], [5.76, 7.69, 6.61], [3.84, 9.6, 7.96], [3.84, 7.68, 9.25], [5.75, 9.6, 9.25], [5.75, 7.68, 10.55], [3.84, 9.6, 11.85], [5.76, 7.68, 14.52], [3.84, 9.6, 15.83], [3.84, 7.68, 17.12], [5.76, 9.6, 17.12], [5.76, 7.68, 18.41], [3.84, 9.6, 19.73], [5.76, 7.68, 22.4], [3.83, 9.6, 23.69], [3.83, 7.69, 25.0], [5.75, 9.61, 24.98], [5.77, 7.7, 26.23], [3.84, 9.6, 27.6], [9.6, 0.0, 6.61], [7.68, 1.92, 7.96], [7.68, 0.0, 9.25], [9.59, 1.92, 9.25], [9.6, 0.0, 10.55], [7.68, 1.92, 11.85], [9.6, 0.0, 14.52], [7.68, 1.92, 15.83], [7.68, 0.0, 17.12], [9.6, 1.92, 17.12], [9.6, 0.0, 18.41], [7.68, 1.92, 19.73], [9.6, 0.0, 22.4], [7.69, 1.92, 23.7], [7.68, 11.52, 24.98], [9.6, 1.92, 25.0], [9.61, 11.5, 26.26], [7.67, 1.88, 27.55], [9.6, 3.84, 6.61], [7.68, 5.76, 7.96], [7.68, 3.84, 9.25], [9.59, 5.76, 9.25], [9.6, 3.84, 10.55], [7.68, 5.76, 11.85], [9.6, 3.84, 14.52], [7.68, 5.76, 15.83], [7.68, 3.84, 17.12], [9.6, 5.76, 17.12], [9.6, 3.84, 18.41], [7.68, 5.76, 19.73], [9.6, 3.84, 22.4], [7.68, 5.76, 23.71], [7.68, 3.84, 25.01], [9.6, 5.77, 25.0], [9.62, 3.84, 26.31], [7.66, 5.76, 27.55], [9.6, 7.69, 6.61], [7.68, 9.6, 7.96], [7.68, 7.68, 9.25], [9.59, 9.6, 9.25], [9.6, 7.68, 10.55], [7.68, 9.6, 11.85], [9.6, 7.68, 14.52], [7.68, 9.6, 15.83], [7.68, 7.68, 17.12], [9.6, 9.6, 17.12], [9.6, 7.68, 18.41], [7.68, 9.6, 19.73], [9.6, 7.68, 22.4], [7.68, 9.6, 23.68], [7.69, 7.69, 24.98], [9.6, 9.6, 24.97], [9.61, 7.7, 26.26], [7.67, 9.59, 27.61], [4.49, 9.67, 53.87], [5.29, 0.72, 53.87], [2.28, 7.8, 53.5], [7.48, 2.62, 53.5], [3.37, 1.49, 52.69], [6.42, 8.94, 52.68], [9.64, 3.26, 52.71], [0.12, 7.16, 52.7], [0.36, 9.62, 52.47], [3.48, 3.87, 52.4], [9.41, 0.8, 52.48], [6.29, 6.56, 52.4], [3.83, 6.29, 52.51], [0.29, 0.56, 52.72], [5.94, 4.14, 52.52], [9.48, 9.86, 52.73], [2.79, 9.8, 52.24], [6.98, 0.62, 52.24], [8.72, 6.46, 52.4], [1.05, 3.96, 52.4], [3.38, 0.06, 50.68], [6.39, 10.37, 50.67], [0.59, 5.73, 50.75], [9.18, 4.7, 50.75], [0.73, 2.08, 50.83], [9.04, 8.34, 50.83], [3.25, 7.9, 50.72], [6.52, 2.53, 50.73], [6.9, 0.71, 49.11], [2.87, 9.73, 49.11], [1.14, 3.91, 49.19], [8.64, 6.51, 49.19], [9.34, 0.77, 48.97], [6.2, 6.52, 48.99], [0.43, 9.66, 48.97], [3.57, 3.91, 48.99], [6.01, 4.09, 48.97], [9.53, 9.86, 49.01], [3.77, 6.34, 48.97], [0.25, 0.56, 49.0], [6.17, 8.92, 48.75], [3.61, 1.51, 48.75], [0.39, 7.23, 48.79], [9.39, 3.2, 48.79], [4.39, 9.5, 47.2], [5.39, 0.94, 47.2], [11.17, 3.74, 47.2], [10.12, 6.69, 47.2], [2.21, 6.84, 47.2], [7.57, 3.6, 47.2], [1.77, 1.07, 47.2], [8.0, 9.36, 47.2], [3.6, 1.46, 45.6], [6.18, 8.96, 45.6], [9.39, 3.2, 45.6], [0.38, 7.23, 45.6], [0.43, 9.65, 45.41], [3.56, 3.91, 45.42], [9.34, 0.77, 45.4], [6.21, 6.51, 45.43], [3.78, 6.34, 45.43], [0.25, 0.57, 45.4], [6.0, 4.08, 45.43], [9.52, 9.86, 45.4], [2.87, 9.69, 45.23], [6.9, 0.74, 45.23], [8.63, 6.46, 45.23], [1.14, 3.96, 45.23], [3.41, 11.47, 43.63], [6.37, 10.47, 43.63], [0.61, 5.74, 43.63], [9.17, 4.68, 43.63], [0.74, 2.14, 43.63], [9.03, 8.28, 43.63], [3.28, 7.86, 43.63], [6.5, 2.56, 43.63], [6.9, 0.74, 42.03], [2.88, 9.68, 42.03], [1.14, 3.96, 42.03], [8.63, 6.46, 42.03], [9.34, 0.77, 41.86], [6.21, 6.52, 41.83], [0.43, 9.66, 41.86], [3.56, 3.91, 41.84], [6.0, 4.09, 41.84], [9.52, 9.86, 41.86], [3.77, 6.34, 41.84], [0.25, 0.57, 41.86], [6.18, 8.96, 41.66], [3.6, 1.47, 41.67], [0.38, 7.23, 41.67], [9.39, 3.2, 41.66], [4.39, 9.5, 40.06], [5.39, 0.94, 40.06], [11.17, 3.74, 40.06], [10.12, 6.69, 40.07], [2.21, 6.84, 40.06], [7.57, 3.6, 40.06], [1.77, 1.07, 40.07], [8.0, 9.36, 40.06], [3.6, 1.46, 38.46], [6.18, 8.96, 38.46], [9.39, 3.2, 38.47], [0.38, 7.23, 38.47], [0.43, 9.65, 38.27], [3.56, 3.91, 38.29], [9.34, 0.77, 38.27], [6.21, 6.51, 38.29], [3.78, 6.34, 38.29], [0.25, 0.57, 38.27], [6.0, 4.08, 38.29], [9.52, 9.86, 38.26], [2.87, 9.69, 38.1], [6.9, 0.74, 38.1], [8.63, 6.46, 38.1], [1.14, 3.96, 38.09], [3.41, 11.47, 36.5], [6.37, 10.47, 36.5], [0.61, 5.74, 36.5], [9.17, 4.68, 36.5], [0.74, 2.14, 36.5], [9.03, 8.28, 36.49], [3.28, 7.86, 36.5], [6.5, 2.56, 36.5], [6.87, 0.73, 34.93], [2.9, 9.69, 34.91], [1.17, 3.94, 34.92], [8.68, 6.47, 34.9], [9.29, 0.75, 34.67], [6.27, 6.49, 34.64], [0.47, 9.69, 34.73], [3.6, 3.89, 34.74], [6.04, 4.06, 34.64], [9.55, 9.83, 34.69], [3.85, 6.3, 34.78], [0.2, 0.59, 34.71], [6.23, 8.94, 34.53], [3.52, 1.47, 34.54], [0.49, 7.26, 34.6], [9.34, 3.19, 34.51], [4.39, 9.38, 32.97], [5.32, 0.81, 33.05], [11.24, 3.52, 32.98], [10.22, 6.77, 33.02], [2.3, 6.75, 33.03], [7.55, 3.52, 32.81], [1.72, 1.03, 32.88], [8.03, 9.33, 32.83], [3.61, 1.23, 31.3], [6.1, 8.78, 31.3], [9.5, 3.02, 31.18], [0.56, 7.11, 31.37], [0.5, 9.53, 31.27], [3.48, 3.71, 31.18], [9.35, 0.49, 31.52], [6.29, 6.37, 31.54], [3.83, 6.17, 31.28], [0.25, 0.42, 31.04], [5.9, 3.87, 30.95], [9.62, 9.68, 30.94], [2.92, 9.69, 31.03], [6.89, 0.01, 31.4], [8.76, 6.81, 31.05], [1.12, 3.53, 30.93], [10.78, 5.16, 30.72], [8.08, 4.72, 30.08], [3.55, 7.84, 29.57], [7.36, 2.05, 30.27]], "relaxed_positions_A": [[1.92, 0.0, 6.61], [11.52, 1.92, 7.96], [11.52, 0.0, 9.25], [1.91, 1.92, 9.25], [1.91, 0.0, 10.55], [0.0, 1.92, 11.85], [1.92, 0.0, 14.52], [0.0, 1.92, 15.83], [0.0, 0.0, 17.12], [1.92, 1.92, 17.12], [1.92, 0.0, 18.41], [0.0, 1.92, 19.73], [1.92, 0.0, 22.4], [11.52, 1.92, 23.71], [11.52, 11.52, 24.98], [1.91, 1.93, 24.99], [1.89, 0.02, 26.29], [11.49, 1.93, 27.58], [1.92, 3.84, 6.61], [11.52, 5.76, 7.96], [11.52, 3.84, 9.25], [1.91, 5.76, 9.25], [1.91, 3.84, 10.55], [0.0, 5.76, 11.85], [1.92, 3.84, 14.52], [0.0, 5.76, 15.83], [0.0, 3.84, 17.12], [1.92, 5.76, 17.12], [1.92, 3.84, 18.41], [0.0, 5.76, 19.73], [1.92, 3.84, 22.4], [11.52, 5.76, 23.71], [0.01, 3.85, 24.98], [1.92, 5.76, 25.0], [1.9, 3.84, 26.31], [11.51, 5.77, 27.59], [1.92, 7.69, 6.61], [11.52, 9.6, 7.96], [11.52, 7.68, 9.25], [1.91, 9.6, 9.25], [1.91, 7.68, 10.55], [0.0, 9.6, 11.85], [1.92, 7.68, 14.52], [0.0, 9.6, 15.83], [0.0, 7.68, 17.12], [1.92, 9.6, 17.12], [1.92, 7.68, 18.41], [0.0, 9.6, 19.73], [1.92, 7.68, 22.4], [-0.0, 9.6, 23.7], [11.51, 7.68, 24.98], [1.92, 9.61, 24.99], [1.89, 7.69, 26.26], [0.0, 9.6, 27.6], [5.76, 0.0, 6.61], [3.84, 1.92, 7.96], [3.84, 0.0, 9.25], [5.75, 1.92, 9.25], [5.75, 0.0, 10.55], [3.84, 1.92, 11.85], [5.76, 0.0, 14.52], [3.84, 1.92, 15.83], [3.84, 0.0, 17.12], [5.76, 1.92, 17.12], [5.76, 0.0, 18.41], [3.84, 1.92, 19.73], [5.76, 0.0, 22.4], [3.83, 1.92, 23.71], [3.83, 11.51, 25.0], [5.76, 1.92, 24.97], [5.76, 11.52, 26.24], [3.85, 1.94, 27.6], [5.76, 3.84, 6.61], [3.84, 5.76, 7.96], [3.84, 3.84, 9.25], [5.75, 5.76, 9.25], [5.75, 3.84, 10.55], [3.84, 5.76, 11.85], [5.76, 3.84, 14.52], [3.84, 5.76, 15.83], [3.84, 3.84, 17.12], [5.76, 5.76, 17.12], [5.76, 3.84, 18.41], [3.84, 5.76, 19.73], [5.76, 3.84, 22.4], [3.83, 5.76, 23.69], [3.83, 3.86, 25.01], [5.75, 5.76, 24.99], [5.75, 3.83, 26.26], [3.85, 5.83, 27.66], [5.76, 7.69, 6.61], [3.84, 9.6, 7.96], [3.84, 7.68, 9.25], [5.75, 9.6, 9.25], [5.75, 7.68, 10.55], [3.84, 9.6, 11.85], [5.76, 7.68, 14.52], [3.84, 9.6, 15.83], [3.84, 7.68, 17.12], [5.76, 9.6, 17.12], [5.76, 7.68, 18.41], [3.84, 9.6, 19.73], [5.76, 7.68, 22.4], [3.83, 9.6, 23.69], [3.83, 7.68, 24.98], [5.75, 9.61, 24.97], [5.76, 7.7, 26.24], [3.82, 9.6, 27.58], [9.6, 0.0, 6.61], [7.68, 1.92, 7.96], [7.68, 0.0, 9.25], [9.59, 1.92, 9.25], [9.6, 0.0, 10.55], [7.68, 1.92, 11.85], [9.6, 0.0, 14.52], [7.68, 1.92, 15.83], [7.68, 0.0, 17.12], [9.6, 1.92, 17.12], [9.6, 0.0, 18.41], [7.68, 1.92, 19.73], [9.6, 0.0, 22.4], [7.68, 1.92, 23.7], [7.68, 11.51, 24.97], [9.6, 1.92, 24.97], [9.61, 11.5, 26.26], [7.69, 1.89, 27.5], [9.6, 3.84, 6.61], [7.68, 5.76, 7.96], [7.68, 3.84, 9.25], [9.59, 5.76, 9.25], [9.6, 3.84, 10.55], [7.68, 5.76, 11.85], [9.6, 3.84, 14.52], [7.68, 5.76, 15.83], [7.68, 3.84, 17.12], [9.6, 5.76, 17.12], [9.6, 3.84, 18.41], [7.68, 5.76, 19.73], [9.6, 3.84, 22.4], [7.68, 5.76, 23.7], [7.68, 3.84, 24.99], [9.6, 5.77, 24.99], [9.62, 3.84, 26.26], [7.65, 5.76, 27.54], [9.6, 7.69, 6.61], [7.68, 9.6, 7.96], [7.68, 7.68, 9.25], [9.59, 9.6, 9.25], [9.6, 7.68, 10.55], [7.68, 9.6, 11.85], [9.6, 7.68, 14.52], [7.68, 9.6, 15.83], [7.68, 7.68, 17.12], [9.6, 9.6, 17.12], [9.6, 7.68, 18.41], [7.68, 9.6, 19.73], [9.6, 7.68, 22.4], [7.68, 9.6, 23.69], [7.68, 7.68, 24.98], [9.6, 9.6, 24.98], [9.61, 7.7, 26.28], [7.65, 9.6, 27.59], [4.49, 9.66, 53.89], [5.29, 0.71, 53.89], [2.28, 7.79, 53.52], [7.48, 2.62, 53.52], [3.37, 1.48, 52.71], [6.42, 8.94, 52.7], [9.64, 3.26, 52.73], [0.12, 7.15, 52.72], [0.36, 9.61, 52.49], [3.48, 3.87, 52.42], [9.41, 0.8, 52.5], [6.29, 6.55, 52.42], [3.83, 6.29, 52.52], [0.29, 0.56, 52.74], [5.94, 4.13, 52.54], [9.48, 9.85, 52.75], [2.79, 9.79, 52.26], [6.98, 0.62, 52.26], [8.72, 6.45, 52.42], [1.05, 3.96, 52.42], [3.38, 0.06, 50.7], [6.39, 10.36, 50.69], [0.59, 5.72, 50.77], [9.19, 4.69, 50.77], [0.73, 2.07, 50.85], [9.04, 8.33, 50.85], [3.25, 7.9, 50.74], [6.52, 2.53, 50.74], [6.91, 0.7, 49.13], [2.87, 9.73, 49.13], [1.14, 3.91, 49.21], [8.64, 6.51, 49.21], [9.34, 0.77, 48.99], [6.2, 6.51, 49.01], [0.43, 9.65, 48.99], [3.57, 3.91, 49.01], [6.01, 4.09, 48.99], [9.53, 9.86, 49.03], [3.77, 6.34, 48.99], [0.25, 0.56, 49.02], [6.17, 8.91, 48.77], [3.61, 1.5, 48.77], [0.39, 7.22, 48.81], [9.39, 3.2, 48.81], [4.39, 9.49, 47.22], [5.39, 0.93, 47.22], [11.18, 3.73, 47.22], [10.12, 6.68, 47.22], [2.21, 6.84, 47.22], [7.57, 3.59, 47.22], [1.78, 1.06, 47.22], [8.0, 9.36, 47.22], [3.6, 1.46, 45.62], [6.18, 8.95, 45.62], [9.39, 3.19, 45.62], [0.38, 7.23, 45.62], [0.43, 9.65, 45.43], [3.57, 3.9, 45.44], [9.34, 0.77, 45.42], [6.21, 6.51, 45.45], [3.78, 6.33, 45.45], [0.25, 0.56, 45.42], [6.0, 4.08, 45.45], [9.52, 9.85, 45.42], [2.88, 9.68, 45.25], [6.9, 0.74, 45.25], [8.63, 6.46, 45.25], [1.14, 3.95, 45.25], [3.41, 11.47, 43.65], [6.37, 10.46, 43.65], [0.61, 5.74, 43.65], [9.17, 4.68, 43.65], [0.74, 2.13, 43.65], [9.03, 8.28, 43.65], [3.28, 7.86, 43.65], [6.51, 2.56, 43.65], [6.9, 0.73, 42.05], [2.88, 9.68, 42.05], [1.14, 3.95, 42.05], [8.63, 6.46, 42.05], [9.35, 0.77, 41.88], [6.21, 6.51, 41.85], [0.43, 9.65, 41.88], [3.57, 3.9, 41.86], [6.0, 4.08, 41.86], [9.53, 9.85, 41.88], [3.77, 6.33, 41.86], [0.25, 0.56, 41.88], [6.18, 8.95, 41.68], [3.6, 1.46, 41.69], [0.39, 7.23, 41.68], [9.39, 3.19, 41.68], [4.39, 9.49, 40.08], [5.39, 0.93, 40.08], [11.18, 3.73, 40.08], [10.12, 6.68, 40.09], [2.21, 6.84, 40.08], [7.57, 3.59, 40.08], [1.78, 1.06, 40.08], [8.0, 9.36, 40.08], [3.6, 1.46, 38.48], [6.18, 8.95, 38.48], [9.39, 3.19, 38.48], [0.38, 7.23, 38.48], [0.43, 9.65, 38.29], [3.57, 3.9, 38.31], [9.34, 0.77, 38.29], [6.21, 6.51, 38.31], [3.78, 6.33, 38.31], [0.25, 0.56, 38.29], [6.0, 4.08, 38.31], [9.52, 9.85, 38.28], [2.88, 9.68, 38.12], [6.9, 0.74, 38.12], [8.63, 6.46, 38.12], [1.14, 3.95, 38.11], [3.41, 11.47, 36.52], [6.37, 10.46, 36.52], [0.61, 5.74, 36.52], [9.17, 4.68, 36.52], [0.74, 2.13, 36.52], [9.03, 8.28, 36.51], [3.28, 7.86, 36.52], [6.51, 2.56, 36.52], [6.87, 0.72, 34.96], [2.9, 9.69, 34.92], [1.18, 3.94, 34.95], [8.69, 6.47, 34.91], [9.3, 0.73, 34.68], [6.28, 6.5, 34.68], [0.47, 9.68, 34.71], [3.61, 3.89, 34.76], [6.05, 4.07, 34.68], [9.55, 9.82, 34.7], [3.87, 6.29, 34.81], [0.21, 0.58, 34.72], [6.24, 8.93, 34.52], [3.5, 1.48, 34.55], [0.5, 7.26, 34.59], [9.35, 3.17, 34.53], [4.39, 9.36, 32.97], [5.3, 0.81, 33.08], [11.27, 3.43, 33.01], [10.22, 6.87, 33.01], [2.35, 6.76, 33.05], [7.56, 3.53, 32.86], [1.71, 1.01, 32.88], [8.06, 9.29, 32.82], [3.6, 1.3, 31.33], [6.11, 8.82, 31.28], [9.46, 3.03, 31.25], [0.61, 7.09, 31.39], [0.52, 9.52, 31.3], [3.54, 3.77, 31.19], [9.33, 0.43, 31.58], [6.39, 6.41, 31.53], [3.9, 6.21, 31.32], [0.23, 0.4, 31.03], [5.96, 3.82, 30.97], [9.64, 9.66, 30.93], [2.94, 9.66, 31.03], [6.87, 0.01, 31.45], [8.81, 6.77, 30.98], [1.15, 3.56, 30.99], [10.79, 5.16, 30.83], [8.09, 4.67, 30.01], [3.55, 7.82, 29.56], [7.39, 1.98, 30.24]], "largest_force_eV_per_A": 0.042}, "notes_on_the_results": {"warnings": ["Alone, the slab of PdSe has states deep in its gap, as a face that isn't fully reconstructed does. Its bare levels, the dipole and the work may therefore be far from a real surface's, and so may the line-up where the crystals hardly bond.", "The joined cell has next to no gap in r²SCAN, so the offsets depend on how the states there are filled.", "The joined cell has rearranged, moving an atom of Pd in PdSe by 2.1 Å, and another search could end elsewhere.", "Alone, the slab of PdSe has rearranged, moving an atom of Pd by 2.1 Å, much as in the joined cell. Its bare levels are that slab's, and the work is measured against it."]}, "run_times": ["structure search with the learned potential PET-MAD and D3 (330 atoms): 740 s on 16 vCPUs (AMD EPYC).", "r²SCAN+rVV10 potentials and edges of a bulk crystal in our DFT code, 2 runs (6 to 48 atoms): 5 to 15 s each on 16 vCPUs (AMD EPYC).", "HSE06 band edges of a bulk crystal in our DFT code (6 atoms): 5 s on 16 vCPUs (AMD EPYC).", "HSE06 band edges of a bulk crystal in our DFT code (48 atoms): 32 s on 60 vCPUs (AMD EPYC).", "r²SCAN+rVV10 relaxation of a slab in our DFT code (330 atoms): 1,174 s on 60 vCPUs (AMD EPYC).", "r²SCAN+rVV10 single point of a slab in our DFT code (330 atoms): 566 s on 60 vCPUs (AMD EPYC).", "r²SCAN+rVV10 relaxation of a slab in our DFT code, 2 runs (162 to 168 atoms): 43 to 754 s each on 16 vCPUs (AMD EPYC).", "r²SCAN+rVV10 single point of a slab in our DFT code, 2 runs (162 to 168 atoms): 38 to 240 s each on 16 vCPUs (AMD EPYC).", "r²SCAN+rVV10 relaxation of a slab in our DFT code, with no result as it stopped with an error, 2 runs: 806 to 875 s each on 16 vCPUs (AMD EPYC).", "r²SCAN+rVV10 single point of a slab in our DFT code, with no result as it stopped with an error, 2 runs: 815 to 1,156 s each on 16 vCPUs (AMD EPYC, Intel Xeon)."]}